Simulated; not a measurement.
{"formula": "RbY(NH2)4", "space_group": "C2/c", "property": "Bader charges", "method": {"name": "r²SCAN, with Bader's analysis of the density", "program": "our DFT code", "known_error": "In our tests on over 100 crystals, our DFT code's and VASP's mean charges of an element differed by 0.01 e in the median, and by about 0.3 e at most, in perchlorates, where our DFT code's match a calculation with all the electrons."}, "notes": ["Sites are numbered by element in the order of the structure's list, and are given only where an element's atoms differ by 0.05 e or more.", "A Bader charge is not an oxidation state: in a salt it's usually smaller, and in an alloy it also counts how the atoms share the space.", "Our own script averages the atoms' charges, and gives any maximum of the density on a bond between two like atoms of a non-metal or metalloid to those atoms.", "The remaining notes are on the crystal's structure and ground state.", "The gap in r²SCAN is typically 20 to 30% too narrow, by our tests."], "values": {"mean_charges_e": {"Rb": 0.84, "Y": 2.22, "N": -1.39, "H": 0.31}, "charges_of_unlike_sites_e": {"N1": -1.37, "N2": -1.42, "H1": 0.31, "H2": 0.29, "H3": 0.31, "H4": 0.34}, "mean_basin_volumes_Å3": {"Rb": 28.1, "Y": 13.5, "N": 19.5, "H": 5.4}}, "structure": {"cell": {"a": 7.267, "b": 17.174, "c": 5.855, "beta": 116.71}, "sites": [["Rb", "4e", 0, 0.1928, 0.25], ["Y", "4e", 0, 0.4345, 0.25], ["N", "8f", 0.207, 0.3395, 0.1873], ["N", "8f", 0.2044, 0.4569, 0.697], ["H", "8f", 0.1507, 0.0206, 0.2328], ["H", "8f", 0.15, 0.1438, 0.7852], ["H", "8f", 0.1511, 0.3104, 0.0175], ["H", "8f", 0.2068, 0.4209, 0.8372]], "relaxed_in": "r²SCAN", "starting_structure": "a guess, made by putting other elements into another crystal's structure, and relaxing or resizing it with learned potentials"}, "ground_state": {"method": "r²SCAN", "program": "our DFT code", "energy_above_hull_meV_per_atom": 0, "magnetic_order": "none"}, "run_times": {"this_property": ["Our DFT code, r²SCAN single point with Bader charges (28 atoms, 135 k-points): 11 s on 16 vCPUs (Intel Xeon)."]}}